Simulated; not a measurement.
{"material": "Imma Zn₂SnO₄(001) [spinel (100)] on I4/mmm BaO₂(001)", "family": "junctions of semiconductors and insulators", "design": {"substrate": "BaO2", "film": "Zn2SnO4", "fit": 1}, "method": "One abrupt interface between two stoichiometric slabs in vacuum, at 0 K, with the film strained to the substrate. Indices are on the axes of each space group's standard setting. Each crystal was relaxed beforehand in r²SCAN+rVV10 in VASP. The learned potential PET-MAD ranked its faces and endings, and with D3 chose the arrangement, and but for magnetic metals and some other magnets set the film's thinning and inner displacements and each slab's far face, which DFT holds as they are. r²SCAN+rVV10 in our DFT code (PAW, 480 eV, dipole correction) relaxed up to 6 Å on each side of the interface, and the same atoms of each slab alone, for up to three pairs of endings. The values are those of the pair with the highest work of separation less the cost of its two cuts, which is the potential's less what the bare slabs gain in DFT. Band edges are those of the unstrained bulk crystals in HSE06, plus any spin–orbit shift from r²SCAN in VASP, lined up by the atoms' potentials in each slab's middle, and followed to the interface along any field there.", "check_against_measurements": {"summary": "The valence offsets were compared with published measurements on 103 pairs, whatever face was measured, and the conduction offsets on 40, many of them derived from measured gaps. They were 0.91 and 0.93 eV off (root mean square). Half of the valence offsets were within 0.38 eV, but 19 missed by over 1 eV, and the worst by 3.9 eV. Sorted afterwards, those with a face that is said to be made neutral by a partly filled plane, or with a warning of a field, did no better than predicting no change, and those with a gap of over 6 eV were about 1.2 eV off. The work and the dipole are unchecked. About a fifth of the library was added after this comparison: most of its magnets, ordered alloys and semimetals, every crystal of over 24 atoms, and those with Pr, Nd or a noble gas.", "properties": {"valence offset": {"bar": "missed, with a mean error in a change of 0.92 eV, against a bar of 0.35 and 1.76 for predicting no change", "least_change_taken_as_resolved": "0.95 eV"}, "conduction offset": {"bar": "missed, with a mean error in a change of 0.70 eV, against a bar of 0.35 and 1.42 for predicting no change", "least_change_taken_as_resolved": "0.95 eV"}}}, "known_limit": "Our DFT code often warns that a k-mesh, which is shifted off Γ, lacks the crystal's symmetry. For 107 bulk crystals with that warning, the HSE06 gaps were within 0.1 eV of VASP's. Its effect on the slabs is untested.", "warnings": ["Zn₂SnO₄ is a small ordered cell, which stands for a crystal whose mixed atoms are usually disordered. Its gap and band edges may differ from a random one's by a few tenths of an eV.", "Nothing tests how far the two crystals would react in time, or whether this interface could be grown. Other faces, endings or oxygen contents can give very different values."], "substrate": {"formula": "BaO2", "space_group": "I4/mmm", "lattice_lengths_A": [3.79, 3.79, 6.813], "face": "(001)", "cells_in_the_ending": 1, "outer_planes_before_relaxing": "O, Ba at 0.7 Å, O at 1.5 Å", "on_the_relaxed_bare_face": "each element's outermost atom lies at a depth of 0.0 Å for O and 0.8 Å for Ba", "hse06_gap_eV": 3.86, "r2scan_rvv10_gap_without_spin_orbit_coupling_eV": 2.68, "spin_orbit_coupling_included": true, "bare_ionisation_energy_eV": 5.54, "bare_electron_affinity_eV": 1.68}, "film": {"formula": "Zn2SnO4", "space_group": "Imma", "lattice_lengths_A": [5.984, 6.236, 8.66], "face": "(001)", "cells_in_the_ending": 1, "outer_planes_before_relaxing": "Zn, Zn₂O₄ at 0.9 Å, Zn at 1.9 Å", "on_the_relaxed_bare_face": "each element's outermost atom lies at a depth of 0.0 Å for Zn, 0.0 Å for O and 2.6 Å for Sn", "note": "The lattice lengths are the unstrained crystal's, and the bare levels the strained film's.", "hse06_gap_eV": 2.82, "r2scan_rvv10_gap_without_spin_orbit_coupling_eV": 1.53, "spin_orbit_coupling_included": true, "bare_ionisation_energy_eV": 6.9, "bare_electron_affinity_eV": 4.08}, "fit": "2 cells of Zn₂SnO₄(001) on 5 of BaO₂(001), with [1-10] along [120], in 71.8 Å² and 258 atoms; the film is strained by +0.1% and −3.9% in the plane and +2.4% along its normal", "values": {"valence_offset_eV": -0.45, "conduction_offset_eV": -1.49, "work_of_separation_J_per_m2": 0.8, "shortest_distance_across_A": 2.05, "interface_dipole_eV": 0.91, "alignment": "staggered (type II), with the lower conduction edge in Zn₂SnO₄ and the higher valence edge in BaO₂"}, "standard_errors": {}, "definitions": {"valence_offset_eV": "The film's valence edge less the substrate's.", "conduction_offset_eV": "The film's conduction edge less the substrate's.", "work_of_separation_J_per_m2": "The energy to part the interface into two relaxed slabs, with the film still strained.", "shortest_distance_across_A": "The shortest distance between an atom of the substrate and one of the film.", "interface_dipole_eV": "How far joining raises the film's levels against the substrate's, from where a common vacuum level puts them."}, "search": ["the learned potential PET-MAD, with D3's dispersion, relaxed 32 placings of 2 pairs of endings, and has a work of separation of 0.79 J/m² for this one", "BaO₂ ends, before relaxing and in one cell of its face, in O, Ba at 0.7 Å, O at 1.5 Å", "Zn₂SnO₄ ends, before relaxing and in one cell of its face, in Zn, Zn₂O₄ at 0.9 Å, Zn at 1.9 Å", "Zn₂SnO₄'s indices are on its ordered cell's axes, and its (001) is the (100) face of its parent spinel"], "other_endings": ["in the same DFT with Zn₂SnO₄ ending in Sn₂O₄, Zn at 1.2 Å, Zn₂O₄ at 2.2 Å, which ranks 0.20 J/m² behind: valence offset −0.61 eV, conduction offset −1.65 eV, dipole +0.68 eV and work of separation 0.74 J/m², with a bare ionisation energy of 6.84 eV for Zn₂SnO₄ and Sn–O nearest across (its joined cell's furthest atom, of Ba, moved 0.70 Å; less sure, for states deep in a bare slab's gap)"], "bonding": "shortest distance across 2.05 Å (Zn–O, the film's atom first); contacts within 1.17 times their covalent radii and 0.7 Å of both atoms' shortest: Zn–O 2.8 per nm² at 2.05 Å, O–Ba 8.4 per nm² at 3.03–3.27 Å, Zn–Ba 2.8 per nm² at 3.34–3.35 Å", "structure": {"cell_A": [[3.79, 7.581, 0.0], [-7.581, 3.79, 0.0], [0.0, 0.0, 60.48]], "symbols": "O Ba O O Ba O O Ba O O Ba O O Ba O O Ba O O Ba O O Ba O O Ba O O Ba O O Ba O O Ba O O Ba O O Ba O O Ba O O Ba O O Ba O O Ba O O Ba O O Ba O O Ba O O Ba O O Ba O O Ba O O Ba O O Ba O O Ba O O Ba O O Ba O O Ba O O O Sn Sn O O Zn O O Zn Zn O O Zn O O Sn Sn O O Zn O O Zn Zn O O Zn O O Sn Sn O O Zn O O Zn Zn O O Zn O O Sn Sn O O Zn O O Zn Zn O O Zn O O Sn Sn O O Zn O O Zn Zn O O Zn O O Sn Sn O O Zn O O Zn Zn O O Zn O O Sn Sn O O Zn O O Zn Zn O O Zn O O Sn Sn O O Zn O O Zn Zn O O Zn O O Sn Sn O O Zn O O Zn Zn O O Zn O O Sn Sn O O Zn O O Zn Zn O O Zn O O Sn Sn O O Zn O O Zn Zn O O Zn O O Sn Sn O O Zn O O Zn Zn O O Zn", "substrate_atoms": 90, "positions_from_the_learned_potential_A": [[-0.0, 7.57, 7.6], [-1.9, 5.67, 8.36], [-3.8, 3.78, 9.09], [-1.9, 5.69, 11.0], [-3.79, 3.78, 11.74], [-1.9, 5.69, 12.48], [-0.0, 7.58, 14.39], [-1.9, 5.69, 15.14], [-3.79, 3.79, 15.88], [-1.9, 5.69, 17.8], [-3.79, 3.79, 18.54], [-1.9, 5.69, 19.29], [-0.0, 7.58, 21.21], [-1.89, 5.67, 21.96], [-3.8, 3.81, 22.69], [-2.02, 5.68, 24.67], [-3.8, 3.7, 25.36], [-1.83, 5.61, 26.15], [-3.79, 3.78, 7.6], [-1.9, 9.46, 8.36], [-3.8, 7.57, 9.09], [-1.9, 9.48, 11.0], [-3.79, 7.57, 11.74], [-1.9, 9.48, 12.48], [-3.79, 3.79, 14.39], [-1.9, 9.48, 15.14], [-3.79, 7.58, 15.88], [-1.9, 9.48, 17.8], [-3.79, 7.58, 18.54], [-1.9, 9.48, 19.29], [-3.79, 3.79, 21.21], [-1.89, 9.47, 21.94], [-3.79, 7.58, 22.69], [-1.86, 9.54, 24.55], [-3.8, 7.59, 25.34], [-2.04, 9.49, 26.03], [-3.79, 7.57, 7.6], [-5.69, 5.67, 8.36], [3.78, 7.57, 9.09], [-5.69, 5.69, 11.0], [3.79, 7.57, 11.74], [-5.69, 5.69, 12.48], [-3.79, 7.58, 14.39], [-5.69, 5.69, 15.14], [-7.58, 3.79, 15.88], [-5.69, 5.69, 17.8], [0.0, 0.0, 18.54], [-5.69, 5.69, 19.29], [-3.79, 7.58, 21.21], [-5.69, 5.68, 21.95], [-3.79, 11.36, 22.68], [-5.74, 5.69, 24.57], [0.02, 0.08, 25.34], [-5.53, 5.64, 26.05], [-3.79, 11.36, 7.6], [1.89, 5.67, 8.36], [-0.01, 3.78, 9.09], [1.89, 5.69, 11.0], [-0.0, 3.78, 11.74], [1.9, 5.69, 12.48], [3.79, 7.58, 14.39], [1.9, 5.69, 15.14], [0.0, 3.79, 15.88], [1.9, 5.69, 17.8], [0.0, 3.79, 18.54], [1.9, 5.69, 19.29], [3.79, 7.58, 21.21], [1.89, 5.69, 21.96], [0.02, 3.81, 22.69], [2.02, 5.73, 24.66], [-0.03, 3.7, 25.45], [1.81, 5.78, 26.14], [-0.0, 3.78, 7.6], [-1.9, 1.88, 8.36], [-0.01, 7.57, 9.09], [-1.9, 1.9, 11.0], [-0.0, 7.57, 11.74], [-1.9, 1.9, 12.48], [-0.0, 3.79, 14.39], [-1.9, 1.9, 15.14], [0.0, 7.58, 15.88], [-1.9, 1.9, 17.8], [0.0, 7.58, 18.54], [-1.9, 1.9, 19.29], [-0.0, 3.79, 21.21], [-1.9, 1.89, 21.93], [-0.02, 7.56, 22.69], [-1.89, 1.9, 24.44], [0.01, 7.67, 25.43], [-1.9, 1.89, 25.92], [-1.41, 9.87, 52.88], [-6.23, 5.39, 52.88], [0.44, 9.05, 52.63], [-0.5, 2.42, 52.63], [2.29, 8.25, 52.79], [-4.24, 8.9, 52.79], [-5.71, 3.84, 51.67], [0.53, 9.08, 50.62], [-0.59, 2.39, 50.62], [2.35, 8.07, 50.59], [-4.3, 9.08, 50.59], [-3.41, 10.93, 50.43], [1.45, 6.23, 50.43], [0.92, 2.89, 49.52], [2.37, 8.03, 48.39], [-4.31, 9.12, 48.39], [-3.34, 10.95, 48.37], [1.39, 6.21, 48.37], [-1.47, 10.07, 48.31], [-6.16, 5.19, 48.31], [-1.92, 1.95, 47.13], [-3.26, 10.97, 46.32], [-4.37, 4.28, 46.32], [-1.45, 10.0, 46.15], [-6.19, 5.26, 46.15], [-5.32, 7.13, 45.99], [-0.41, 2.44, 45.99], [2.82, 6.68, 45.17], [-1.43, 9.93, 43.96], [-6.21, 5.32, 43.96], [0.45, 9.05, 43.94], [-0.5, 2.42, 43.94], [2.32, 8.17, 43.91], [-4.27, 8.99, 43.91], [-5.71, 3.84, 42.7], [0.53, 9.07, 41.89], [-0.58, 2.39, 41.89], [2.34, 8.1, 41.72], [-4.29, 9.05, 41.72], [-3.43, 10.92, 41.56], [1.48, 6.23, 41.56], [0.92, 2.89, 40.74], [2.36, 8.04, 39.52], [-4.31, 9.12, 39.53], [-3.34, 10.95, 39.5], [1.39, 6.21, 39.5], [-1.47, 10.06, 39.48], [-6.17, 5.2, 39.48], [-1.92, 1.95, 38.27], [-3.26, 10.97, 37.45], [-4.37, 4.28, 37.45], [-1.45, 10.0, 37.29], [-6.19, 5.26, 37.29], [-5.32, 7.13, 37.12], [-0.41, 2.44, 37.12], [2.82, 6.68, 36.31], [-1.43, 9.93, 35.09], [-6.21, 5.32, 35.1], [0.45, 9.05, 35.07], [-0.5, 2.42, 35.07], [2.32, 8.17, 35.05], [-4.27, 8.99, 35.05], [-5.71, 3.84, 33.84], [0.53, 9.07, 33.02], [-0.59, 2.39, 33.02], [2.39, 8.13, 32.86], [-4.25, 9.09, 32.88], [-3.39, 10.96, 32.61], [1.51, 6.27, 32.78], [0.96, 2.8, 31.91], [2.37, 8.07, 30.59], [-4.32, 9.16, 30.73], [-3.35, 10.99, 30.53], [1.38, 6.27, 30.76], [-1.5, 10.05, 30.5], [-6.14, 5.2, 30.5], [-1.92, 1.94, 29.09], [-3.28, 10.66, 28.43], [-4.35, 4.59, 28.44], [-1.58, 9.68, 28.28], [-6.04, 5.57, 28.28], [-5.21, 7.53, 28.25], [-0.26, 2.44, 28.18], [-4.74, 9.47, 27.92], [0.49, 4.18, 52.88], [-0.54, 7.28, 52.88], [-5.24, 7.15, 52.63], [-2.39, 8.1, 52.63], [-3.39, 6.35, 52.79], [-2.35, 3.22, 52.79], [-0.03, 5.73, 51.67], [-5.15, 7.18, 50.62], [-2.48, 8.07, 50.62], [-3.34, 6.18, 50.59], [-2.41, 3.39, 50.59], [-1.51, 5.24, 50.43], [-4.23, 4.33, 50.43], [-0.97, 8.58, 49.52], [-3.32, 6.14, 48.39], [-2.42, 3.43, 48.39], [-1.45, 5.26, 48.37], [-4.29, 4.31, 48.37], [0.42, 4.38, 48.31], [-0.48, 7.08, 48.31], [-3.82, 7.63, 47.13], [-1.36, 5.28, 46.32], [1.31, 6.18, 46.32], [0.45, 4.31, 46.15], [-0.5, 7.15, 46.15], [0.36, 9.02, 45.99], [-2.31, 8.13, 45.99], [-2.87, 4.79, 45.17], [0.47, 4.25, 43.96], [-0.52, 7.22, 43.96], [-5.24, 7.16, 43.94], [-2.4, 8.1, 43.94], [-3.36, 6.27, 43.91], [-2.38, 3.3, 43.91], [-0.03, 5.74, 42.7], [-5.15, 7.18, 41.89], [-2.48, 8.07, 41.89], [-3.34, 6.21, 41.72], [-2.4, 3.36, 41.72], [-1.53, 5.23, 41.56], [-4.21, 4.34, 41.56], [-0.97, 8.58, 40.74], [-3.32, 6.14, 39.52], [-2.42, 3.43, 39.53], [-1.45, 5.26, 39.5], [-4.29, 4.31, 39.5], [0.43, 4.38, 39.48], [-0.48, 7.09, 39.48], [-3.82, 7.63, 38.27], [-1.36, 5.28, 37.45], [1.31, 6.18, 37.45], [0.45, 4.31, 37.29], [-0.5, 7.15, 37.29], [0.36, 9.02, 37.12], [-2.31, 8.13, 37.12], [-2.87, 4.79, 36.31], [0.47, 4.25, 35.09], [-0.52, 7.22, 35.1], [-5.24, 7.16, 35.07], [-2.4, 8.1, 35.07], [-3.36, 6.27, 35.05], [-2.38, 3.3, 35.05], [-0.03, 5.74, 33.84], [-5.14, 7.18, 33.03], [-2.49, 8.08, 33.03], [-3.38, 6.17, 32.88], [-2.44, 3.33, 32.85], [-1.57, 5.19, 32.78], [-4.24, 4.29, 32.62], [-1.01, 8.66, 31.91], [-3.31, 6.09, 30.73], [-2.43, 3.39, 30.59], [-1.43, 5.2, 30.77], [-4.28, 4.26, 30.53], [0.47, 4.38, 30.78], [-0.52, 7.09, 30.78], [-3.82, 7.62, 29.64], [-1.25, 5.24, 28.75], [1.2, 6.22, 28.74], [0.45, 4.19, 28.71], [-0.51, 7.27, 28.7], [0.21, 9.02, 28.18], [-2.43, 7.71, 28.24], [-2.89, 5.77, 27.92]], "relaxed_positions_A": [[-0.0, 7.57, 7.6], [-1.9, 5.67, 8.36], [-3.8, 3.78, 9.09], [-1.9, 5.69, 11.0], [-3.79, 3.78, 11.74], [-1.9, 5.69, 12.48], [0.0, 7.58, 14.39], [-1.9, 5.69, 15.14], [-3.79, 3.79, 15.88], [-1.9, 5.69, 17.8], [-3.79, 3.79, 18.54], [-1.9, 5.69, 19.29], [0.0, 7.58, 21.21], [-1.89, 5.67, 21.95], [-3.8, 3.81, 22.69], [-2.03, 5.67, 24.69], [-3.79, 3.7, 25.35], [-1.82, 5.62, 26.16], [-3.79, 3.78, 7.6], [-1.9, 9.46, 8.36], [-3.8, 7.57, 9.09], [-1.9, 9.48, 11.0], [-3.79, 7.57, 11.74], [-1.9, 9.48, 12.48], [-3.79, 3.79, 14.39], [-1.9, 9.48, 15.14], [-3.79, 7.58, 15.88], [-1.9, 9.48, 17.8], [-3.79, 7.58, 18.54], [-1.9, 9.48, 19.29], [-3.79, 3.79, 21.21], [-1.89, 9.48, 21.94], [-3.79, 7.58, 22.69], [-1.86, 9.53, 24.58], [-3.8, 7.59, 25.32], [-2.07, 9.5, 26.05], [-3.79, 7.57, 7.6], [-5.69, 5.67, 8.36], [3.78, 7.57, 9.09], [-5.69, 5.69, 11.0], [3.79, 7.57, 11.74], [-5.69, 5.69, 12.48], [-3.79, 7.58, 14.39], [-5.69, 5.69, 15.14], [-7.58, 3.79, 15.88], [-5.69, 5.69, 17.8], [0.0, 0.0, 18.54], [-5.69, 5.69, 19.29], [-3.79, 7.58, 21.21], [-5.69, 5.68, 21.94], [-3.78, 11.36, 22.68], [-5.74, 5.69, 24.59], [0.01, 0.09, 25.34], [-5.51, 5.63, 26.06], [-3.79, 11.36, 7.6], [1.89, 5.67, 8.36], [-0.01, 3.78, 9.09], [1.89, 5.69, 11.0], [-0.0, 3.78, 11.74], [1.9, 5.69, 12.48], [3.79, 7.58, 14.39], [1.9, 5.69, 15.14], [0.0, 3.79, 15.88], [1.9, 5.69, 17.8], [0.0, 3.79, 18.54], [1.9, 5.69, 19.29], [3.79, 7.58, 21.21], [1.89, 5.69, 21.95], [0.02, 3.82, 22.69], [2.02, 5.73, 24.68], [-0.03, 3.71, 25.43], [1.8, 5.77, 26.15], [-0.0, 3.78, 7.6], [-1.9, 1.88, 8.36], [-0.01, 7.57, 9.09], [-1.9, 1.9, 11.0], [-0.0, 7.57, 11.74], [-1.9, 1.9, 12.48], [0.0, 3.79, 14.39], [-1.9, 1.9, 15.14], [0.0, 7.58, 15.88], [-1.9, 1.9, 17.8], [0.0, 7.58, 18.54], [-1.9, 1.9, 19.29], [0.0, 3.79, 21.21], [-1.9, 1.89, 21.92], [-0.02, 7.55, 22.69], [-1.89, 1.9, 24.45], [0.01, 7.67, 25.41], [-1.9, 1.89, 25.93], [-1.4, 9.87, 52.88], [-6.23, 5.38, 52.87], [0.45, 9.04, 52.63], [-0.49, 2.41, 52.63], [2.3, 8.24, 52.78], [-4.24, 8.9, 52.78], [-5.71, 3.83, 51.67], [0.54, 9.07, 50.62], [-0.58, 2.38, 50.62], [2.35, 8.07, 50.59], [-4.3, 9.07, 50.59], [-3.4, 10.92, 50.43], [1.46, 6.22, 50.43], [0.93, 2.88, 49.51], [2.37, 8.03, 48.39], [-4.31, 9.11, 48.39], [-3.34, 10.94, 48.37], [1.4, 6.2, 48.37], [-1.47, 10.06, 48.31], [-6.16, 5.18, 48.31], [-1.92, 1.94, 47.13], [-3.25, 10.96, 46.32], [-4.37, 4.28, 46.32], [-1.44, 9.99, 46.15], [-6.18, 5.25, 46.15], [-5.32, 7.12, 45.98], [-0.41, 2.44, 45.98], [2.82, 6.68, 45.17], [-1.42, 9.93, 43.95], [-6.2, 5.32, 43.96], [0.45, 9.05, 43.93], [-0.5, 2.41, 43.93], [2.33, 8.16, 43.91], [-4.27, 8.98, 43.91], [-5.71, 3.84, 42.7], [0.54, 9.07, 41.88], [-0.58, 2.38, 41.88], [2.35, 8.1, 41.72], [-4.29, 9.04, 41.72], [-3.42, 10.91, 41.55], [1.48, 6.23, 41.55], [0.93, 2.89, 40.74], [2.37, 8.03, 39.52], [-4.31, 9.11, 39.53], [-3.34, 10.94, 39.5], [1.4, 6.2, 39.5], [-1.46, 10.06, 39.48], [-6.16, 5.19, 39.48], [-1.92, 1.94, 38.27], [-3.25, 10.96, 37.45], [-4.37, 4.28, 37.45], [-1.44, 9.99, 37.29], [-6.18, 5.25, 37.28], [-5.32, 7.12, 37.12], [-0.41, 2.44, 37.12], [2.82, 6.68, 36.31], [-1.42, 9.93, 35.09], [-6.2, 5.32, 35.09], [0.45, 9.05, 35.07], [-0.5, 2.41, 35.07], [2.33, 8.16, 35.05], [-4.27, 8.98, 35.05], [-5.71, 3.84, 33.84], [0.54, 9.07, 33.03], [-0.58, 2.39, 33.03], [2.4, 8.13, 32.84], [-4.25, 9.09, 32.88], [-3.39, 10.96, 32.61], [1.52, 6.27, 32.78], [0.96, 2.8, 31.9], [2.38, 8.07, 30.59], [-4.32, 9.16, 30.73], [-3.34, 10.99, 30.52], [1.38, 6.26, 30.76], [-1.49, 10.04, 30.51], [-6.13, 5.2, 30.51], [-1.91, 1.94, 29.07], [-3.27, 10.66, 28.44], [-4.35, 4.58, 28.45], [-1.58, 9.68, 28.26], [-6.04, 5.57, 28.26], [-5.21, 7.53, 28.25], [-0.25, 2.44, 28.17], [-4.74, 9.47, 27.91], [0.49, 4.18, 52.88], [-0.54, 7.28, 52.87], [-5.24, 7.15, 52.63], [-2.39, 8.1, 52.63], [-3.39, 6.35, 52.78], [-2.34, 3.21, 52.78], [-0.02, 5.73, 51.67], [-5.15, 7.18, 50.62], [-2.48, 8.07, 50.62], [-3.33, 6.17, 50.59], [-2.4, 3.39, 50.59], [-1.51, 5.24, 50.43], [-4.23, 4.33, 50.43], [-0.97, 8.57, 49.51], [-3.32, 6.13, 48.39], [-2.42, 3.43, 48.39], [-1.44, 5.26, 48.37], [-4.29, 4.31, 48.37], [0.43, 4.38, 48.31], [-0.47, 7.08, 48.31], [-3.81, 7.63, 47.13], [-1.36, 5.28, 46.32], [1.32, 6.17, 46.32], [0.45, 4.31, 46.15], [-0.5, 7.15, 46.15], [0.37, 9.02, 45.98], [-2.31, 8.12, 45.98], [-2.86, 4.78, 45.17], [0.47, 4.24, 43.95], [-0.52, 7.22, 43.96], [-5.23, 7.15, 43.93], [-2.39, 8.1, 43.93], [-3.36, 6.27, 43.91], [-2.37, 3.3, 43.91], [-0.02, 5.73, 42.7], [-5.15, 7.17, 41.88], [-2.48, 8.07, 41.88], [-3.34, 6.2, 41.72], [-2.39, 3.36, 41.72], [-1.53, 5.23, 41.55], [-4.2, 4.33, 41.55], [-0.97, 8.57, 40.74], [-3.32, 6.14, 39.52], [-2.41, 3.42, 39.53], [-1.44, 5.26, 39.5], [-4.29, 4.31, 39.5], [0.43, 4.37, 39.48], [-0.48, 7.09, 39.48], [-3.81, 7.63, 38.27], [-1.36, 5.28, 37.45], [1.32, 6.17, 37.45], [0.45, 4.31, 37.29], [-0.5, 7.15, 37.28], [0.37, 9.02, 37.12], [-2.31, 8.12, 37.12], [-2.86, 4.78, 36.31], [0.47, 4.24, 35.09], [-0.52, 7.22, 35.09], [-5.23, 7.15, 35.07], [-2.39, 8.1, 35.07], [-3.36, 6.27, 35.05], [-2.37, 3.3, 35.05], [-0.02, 5.73, 33.84], [-5.14, 7.17, 33.03], [-2.49, 8.07, 33.03], [-3.38, 6.16, 32.88], [-2.44, 3.32, 32.84], [-1.56, 5.18, 32.78], [-4.24, 4.29, 32.61], [-1.01, 8.66, 31.9], [-3.31, 6.08, 30.73], [-2.42, 3.39, 30.6], [-1.43, 5.19, 30.77], [-4.28, 4.26, 30.53], [0.47, 4.38, 30.78], [-0.51, 7.08, 30.78], [-3.81, 7.62, 29.65], [-1.24, 5.24, 28.76], [1.2, 6.22, 28.75], [0.46, 4.18, 28.7], [-0.5, 7.27, 28.7], [0.21, 9.02, 28.17], [-2.42, 7.71, 28.25], [-2.88, 5.76, 27.91]], "largest_force_eV_per_A": 0.023}, "run_times": ["structure search with the learned potential PET-MAD and D3 (258 atoms): 1,038 s on 16 vCPUs (AMD EPYC).", "r²SCAN+rVV10 potentials and edges of a bulk crystal in our DFT code, 2 runs (3 to 14 atoms): 4 to 10 s each on 16 vCPUs (AMD EPYC, Intel Xeon).", "HSE06 band edges of a bulk crystal in our DFT code, 2 runs (3 to 14 atoms): 8 to 15 s each on 16 vCPUs (AMD EPYC).", "r²SCAN+rVV10 relaxation of a slab in our DFT code, 5 runs (90 to 258 atoms): 34 to 1,574 s each on 16 vCPUs (AMD EPYC, Intel Xeon).", "r²SCAN+rVV10 single point of a slab in our DFT code, 2 runs (258 atoms): 345 to 404 s each on 60 vCPUs (AMD EPYC).", "r²SCAN+rVV10 single point of a slab in our DFT code, 3 runs (90 to 168 atoms): 50 to 320 s each on 16 vCPUs (AMD EPYC, Intel Xeon)."]}